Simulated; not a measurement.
{"material": "Fm-3m LaAs(100) on F-43m SiC(100)", "family": "junctions of semiconductors and insulators", "design": {"substrate": "SiC", "film": "LaAs", "fit": 1}, "method": "Our DFT code. r²SCAN+rVV10 with PAW at 480 eV and a dipole correction, on two stoichiometric slabs that meet at one interface, in vacuum. A metal's slab is about 12 Å thick, and another's about 18 to 22 Å, or less in the densest crystals. The learned potential PET-MAD, with D3, thins the strained film, relaxes each slab's far face, and searches the placings of a few stored endings. It moves a magnetic metal, and some other magnets, only as a whole, and those thin as a usual metal does. For up to three pairs of endings, DFT then relaxes up to 6 Å on each side of the interface, with the rest of the film rigid, and the same atoms of each slab alone. The values are those of the pair with the highest work of separation less the cost of its two cuts, which is the potential's less what the bare slabs gain in DFT. Band edges are the unstrained bulk crystals' in HSE06, plus spin–orbit shifts from r²SCAN in VASP where an element is as heavy as Cu (in a magnet, only with Se, Br, Te or I). They are lined up by the atoms' potentials in each slab's middle, and followed to the interface along any field there. Where a metal's carriers enter r²SCAN's own bands, they are read just behind the relaxed atoms. The crystals were relaxed once beforehand in VASP's r²SCAN+rVV10, and PET-MAD ranked their faces.", "check_against_measurements": {"summary": "The valence offsets were compared with published measurements on 103 pairs, whatever face was measured, and the conduction offsets on 40, many of them derived from measured gaps. They were 0.91 and 0.93 eV off (root mean square). Half of the valence offsets were within 0.38 eV, but 19 missed by over 1 eV, and the worst by 3.9 eV. Sorted afterwards, those with a face that is said to be made neutral by a partly filled plane, or with a warning of a field, did no better than predicting no change, and those with a gap of over 6 eV were about 1.2 eV off. The work and the dipole are unchecked. About a fifth of the library was added after this comparison: most of its magnets, ordered alloys and semimetals, every crystal of over 24 atoms, and those with Pr, Nd or a noble gas.", "properties": {"valence offset": {"bar": "missed, with a mean error in a change of 0.92 eV, against a bar of 0.35 and 1.76 for predicting no change", "least_change_taken_as_resolved": "0.95 eV"}, "conduction offset": {"bar": "missed, with a mean error in a change of 0.70 eV, against a bar of 0.35 and 1.42 for predicting no change", "least_change_taken_as_resolved": "0.95 eV"}}}, "known_limit": "Our DFT code often warns that a k-mesh, which is shifted off Γ, lacks the crystal's symmetry. For 107 bulk crystals with that warning, the HSE06 gaps were within 0.1 eV of VASP's. Its effect on the slabs is untested.", "no_result": "LaAs has no gap in HSE06 with spin–orbit coupling.", "run_times": ["structure search with the learned potential PET-MAD and D3 (52 atoms): 111 s on 16 vCPUs (AMD EPYC).", "r²SCAN+rVV10 potentials and edges of a bulk crystal in our DFT code, 2 runs (2 atoms): 5 to 6 s each on 16 vCPUs (AMD EPYC, Intel Xeon).", "HSE06 band edges of a bulk crystal in our DFT code, 2 runs (2 atoms): 5 to 8 s each on 16 vCPUs (AMD EPYC, Intel Xeon)."]}